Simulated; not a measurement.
{"formula": "Tm5As2O10Cl", "space_group": "C2/m", "property": "effective masses", "method": {"name": "r²SCAN without spin–orbit coupling or phonons, as the bare bands' conductivity masses, averaged over each edge's carriers at 300 K", "program": "Our DFT code and BoltzTraP2 26.3.1"}, "notes": ["A carrier's mass is the harmonic mean over directions.", "The distance to the next band is the least at one k-point, among the states within 0.1 eV of the edge.", "Real 4f levels, which are left out, can lie within the gap, and then take the place of a band edge.", "Coordinates of k are in the reciprocal axes of the conventional cell.", "The remaining notes are on the crystal's structure and ground state.", "Tm is calculated as trivalent, with its 4f electrons held in the core, so their moment and levels are left out. Its PAW file is pslibrary's, regenerated with an added f projector that was set by agreement with VASP.", "Tm's empty 4f level may really lie below the conduction band, and narrow the gap.", "The gap in r²SCAN is usually too narrow, unless a real 4f level lies inside it."], "caution": "Some of these results are doubtful; see the notes after them.", "values": {"electron_mass_mₑ": 1.6, "electron_masses_by_direction_mₑ": {"at 5° from the normal to the ab plane": 1.1, "along b": 1.3, "at 5° from a": 5.4}, "electron_density_of_states_mass_mₑ": 1.8, "effective_density_of_conduction_states_at_300_K_per_cm3": 6.1e+19, "conduction_bottom_at": "zone-boundary point k = (1, 0, −0.5)", "distance_to_the_next_conduction_band_eV": 0.52, "hole_mass_mₑ": 3.6, "hole_masses_by_direction_mₑ": {"at 6° from a": 1.5, "at 6° from the normal to the ab plane": 12, "along b": 13}, "hole_density_of_states_mass_mₑ": 7.0, "effective_density_of_valence_states_at_300_K_per_cm3": 4.7e+20, "valence_top_at": "Γ", "distance_to_the_next_valence_band_eV": 0.6}, "structure": {"cell": {"a": 11.725, "b": 5.437, "c": 8.532, "beta": 114.63}, "sites": [["Tm", "2a", 0, 0, 0], ["Tm", "4i", 0.2595, 0, 0.8831], ["Tm", "4i", 0.4978, 0, 0.2896], ["As", "4i", 0.2138, 0, 0.3961], ["O", "4i", 0.3681, 0, 0.4128], ["O", "8j", 0.1201, 0.2521, 0.9103], ["O", "8j", 0.1401, 0.2401, 0.2399], ["Cl", "2c", 0, 0, 0.5]], "relaxed_in": "r²SCAN", "starting_structure": "a guess, made by putting other elements into another crystal's structure, and relaxing or resizing it with learned potentials"}, "ground_state": {"method": "r²SCAN", "program": "our DFT code", "energy_above_hull_meV_per_atom": 0, "magnetic_order_without_4f_moments": "none"}, "notes_on_the_results": {"on_the_method": {"known_error": "We have no test on bands as narrow as its holes', whose masses depend strongly on the functional, and whose real carriers often hop as small polarons."}}, "run_times": {"this_property": ["Our DFT code, r²SCAN single point with band energies, 5 runs (18 atoms, 45 k-points): from 12 s (bands at 295 k-points) to 44 s (bands at 320 k-points) on 16 vCPUs, summing to 2.4 min.", "Our DFT code, r²SCAN single point with band energies (18 atoms, 45 k-points, bands at 1 k-point): 17 s on 4 vCPUs (Intel Xeon).", "BoltzTraP2, band interpolation and Boltzmann transport (18 atoms, 3 bands, 584 irreducible k-points): 7 s on 4 vCPUs (Intel Xeon).", "Together these used 39 vCPU-minutes."]}}